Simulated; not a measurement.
{"series": "Pairs of an interstitial H with a defect on a site of La in rhombohedral LaAlO3, at the charge -2", "what_changes": "the partner", "about": "These values are gathered from the members' own records, and the series may have further members that aren't given here. A pair of members is compared in the methods that have both. The methods disagree on it if two put it in opposite orders, each by more than any stated margin, and it's otherwise too close to tell if one is within that margin. Signs are counted likewise. A percentage is null where the mean size is within the margin. Agreement between methods doesn't show that they're right.", "quantities": [{"quantity": "the relaxation volume with the Fermi level tied to the valence band's edge, in Å³", "methods_and_checks": ["Plane-wave PAW DFT, from supercells' stresses, with each method on its own lattice. Against measurements, and as a share of their mean size, HSE06 missed the volumes of 12 dopants in Si, Ge, GaAs and diamond by 20% on average, the pressure shifts of 16 levels in Si, Ge, GaAs and InP by 19%, and the traceless dipoles of 6 defects in Si and diamond by 26%, with every clear sign right. Most of those levels' shifts are largely the band's own. No other host was checked, and so no oxide or nitride."], "members": [{"member": "Ca on a site of La", "note": "In the search this pair lay above its separated parts at every Fermi level, so it isn't bound, and would last only while they can't move.", "HSE06": 5.1, "DD-r²SCAN": 4.8, "r²SCAN": 4.5, "HSEsol": 4.7}, {"member": "Sr on a site of La", "note": "In the search this pair lay above its separated parts at every Fermi level, so it isn't bound, and would last only while they can't move.", "HSE06": 7.1, "DD-r²SCAN": 6.8, "r²SCAN": 6.6, "HSEsol": 6.6}, {"member": "a vacancy of La", "HSE06": 0.6, "DD-r²SCAN": 0.8, "r²SCAN": 0.5}], "agreement": {"margin": 0.7, "all methods": {"on_each_member's_sign": {"agree": 2, "disagree": 0, "too_close_to_tell": 1}, "on_each_pair's_order": {"agree": 3, "disagree": 0}}, "DD-r²SCAN against HSE06": {"on_each_member's_sign": {"agree": 2, "disagree": 0, "too_close_to_tell": 1}, "on_each_pair's_order": {"agree": 3, "disagree": 0}, "mean_difference": -0.133, "mean_absolute_difference_as_percent_of_the_mean_size": 6.2, "mean_absolute_difference_in_changes_between_members_as_percent_of_their_mean_size": 7.7}, "r²SCAN against HSE06": {"on_each_member's_sign": {"agree": 2, "disagree": 0, "too_close_to_tell": 1}, "on_each_pair's_order": {"agree": 3, "disagree": 0}, "mean_difference": -0.4, "mean_absolute_difference_as_percent_of_the_mean_size": 9.4, "mean_absolute_difference_in_changes_between_members_as_percent_of_their_mean_size": 7.7}, "HSEsol against HSE06": {"on_each_member's_sign": {"agree": 2, "disagree": 0}, "on_each_pair's_order": {"agree": 1, "disagree": 0}, "mean_difference": -0.45, "mean_absolute_difference_as_percent_of_the_mean_size": 7.4, "mean_absolute_difference_in_changes_between_members_as_percent_of_their_mean_size": 5.0}}}]}